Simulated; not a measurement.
{"formula": "Mg5Zn3", "space_group": "I4/mcm", "property": "Bader charges", "method": {"name": "r²SCAN, with Bader's analysis of the density", "program": "our DFT code", "known_error": "In our tests on over 100 crystals, our DFT code's and VASP's mean charges of an element differed by 0.01 e in the median, and by about 0.3 e at most, in perchlorates, where our DFT code's match a calculation with all the electrons."}, "notes": ["Sites are numbered by element in the order of the structure's list, and are given only where an element's atoms differ by 0.05 e or more.", "A Bader charge is not an oxidation state: in a salt it's usually smaller, and in an alloy it also counts how the atoms share the space.", "Our own script averages the atoms' charges, and gives any maximum of the density on a bond between two like atoms of a non-metal or metalloid to those atoms.", "Electrons between the atoms, as in an electride, count as an atom's unless the density has a maximum there."], "caution": "The crystal's structure or ground state is in some doubt; see the notes after the results.", "structure": {"cell": {"a": 6.966, "c": 12.727}, "sites": [["Mg", "4c", 0, 0, 0], ["Mg", "16l", 0.1664, 0.6664, 0.1509], ["Zn", "4a", 0, 0, 0.25], ["Zn", "8h", 0.3731, 0.8731, 0]], "relaxed_in": "r²SCAN", "starting_structure": "a guess, made by putting other elements into another crystal's structure, and relaxing or resizing it with learned potentials"}, "values": {"mean_charges_e": {"Mg": 1.4, "Zn": -2.33}, "charges_of_unlike_sites_e": {"Zn1": -2.76, "Zn2": -2.11}, "mean_basin_volumes_Å3": {"Mg": 8.4, "Zn": 37.5}}, "ground_state": {"method": "r²SCAN", "program": "our DFT code", "energy_above_hull_meV_per_atom": 45, "magnetic_order": "none"}, "notes_on_the_results": {"notes": ["The remaining notes are on the crystal's structure and ground state.", "Another structure of this formula, one built by analogy with a form of Mg₅Hg₃, in space group P6_3/mcm, lies 13 meV per atom below the crystal."]}, "run_times": {"this_property": ["Our DFT code, r²SCAN single point with Bader charges (16 atoms, 288 k-points): 59 s on 4 vCPUs (Intel Xeon)."]}}